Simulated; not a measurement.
{"series": "Adsorption of H2 on β-Ga₂O₃(010)", "what_changes": "how the surface is ended", "about": "These values are gathered from the members' own records, and the series may have further members that aren't given here. A pair of members is compared in the methods that have both. The methods disagree on it if two put it in opposite orders, each by more than any stated margin, and it's otherwise too close to tell if one is within that margin. Signs are counted likewise. A percentage is null where the mean size is within the margin. Agreement between methods doesn't show that they're right.", "quantities": [{"quantity": "adsorption energy, in eV", "methods_and_checks": ["Plane-wave PAW DFT, with one adsorbate in a periodic slab's cell. A learned potential proposed the poses, r²SCAN+rVV10 relaxed the best, and the other functionals took its lowest structure, which they relaxed again on metals and left as it was elsewhere, so another form may be lower in them. Each value is for the lowest structure found in which the adsorbate stays whole, counted from the clean slab and the free adsorbate, and is negative for binding. A member that reacted in every start, or in effect in its lowest structure, is missing. Reactions weren't searched for and no barrier was calculated, so a member with no remark on a lower product may be only metastable too. Members can also differ in their cell, as each one's coverage shows, and unlike surfaces in their slab's thickness and in how fully they're ended."], "members": [{"member": "bare β-Ga₂O₃(010)", "note": "0.7 per nm²; H partly bonded to the surface's Ga at 2.15 Å; counted from a metastable form of the clean slab; the search also met a lower product of a reaction, at -1.06 eV in r²SCAN+rVV10", "r²SCAN+rVV10": -0.26, "rev-vdW-DF2": -0.17, "RPBE-D3": -0.15, "HSE06-D3": -0.26, "ωB97M-V": -0.25}, {"member": "fluorinated β-Ga₂O₃(010), with 2.9 terminal F and 8.7 bridging F per nm²", "note": "0.7 per nm²; H partly bonded to the surface's Ga at 2.11 Å; counted from a metastable form of the clean slab; its class is unchecked against measurements", "r²SCAN+rVV10": -0.27, "rev-vdW-DF2": -0.17, "RPBE-D3": -0.12, "HSE06-D3": -0.24, "ωB97M-V": -0.23}, {"member": "hydroxylated β-Ga₂O₃(010), with 5.8 terminal OH and 5.8 bridging OH per nm²", "note": "0.7 per nm²; no bond to the surface; counted from a metastable form of the clean slab; its class is unchecked against measurements", "r²SCAN+rVV10": -0.12, "rev-vdW-DF2": -0.08, "RPBE-D3": -0.1, "HSE06-D3": -0.12, "ωB97M-V": -0.13}], "agreement": {"margin": 0.05, "all methods": {"on_each_member's_sign": {"agree": 3, "disagree": 0}, "on_each_pair's_order": {"agree": 0, "disagree": 0, "too_close_to_tell": 3}}, "rev-vdW-DF2 against r²SCAN+rVV10": {"on_each_member's_sign": {"agree": 3, "disagree": 0}, "on_each_pair's_order": {"agree": 2, "disagree": 0, "too_close_to_tell": 1}, "mean_difference": 0.0767, "mean_absolute_difference_as_percent_of_the_mean_size": 35.4, "mean_absolute_difference_in_changes_between_members_as_percent_of_their_mean_size": 40.0}, "RPBE-D3 against r²SCAN+rVV10": {"on_each_member's_sign": {"agree": 3, "disagree": 0}, "on_each_pair's_order": {"agree": 0, "disagree": 0, "too_close_to_tell": 3}, "mean_difference": 0.0933, "mean_absolute_difference_as_percent_of_the_mean_size": 43.1, "mean_absolute_difference_in_changes_between_members_as_percent_of_their_mean_size": 86.7}, "HSE06-D3 against r²SCAN+rVV10": {"on_each_member's_sign": {"agree": 3, "disagree": 0}, "on_each_pair's_order": {"agree": 2, "disagree": 0, "too_close_to_tell": 1}, "mean_difference": 0.01, "mean_absolute_difference_as_percent_of_the_mean_size": 4.6, "mean_absolute_difference_in_changes_between_members_as_percent_of_their_mean_size": 20.0}, "ωB97M-V against r²SCAN+rVV10": {"on_each_member's_sign": {"agree": 3, "disagree": 0}, "on_each_pair's_order": {"agree": 2, "disagree": 0, "too_close_to_tell": 1}, "mean_difference": 0.0133, "mean_absolute_difference_as_percent_of_the_mean_size": 9.2, "mean_absolute_difference_in_changes_between_members_as_percent_of_their_mean_size": 33.3}}}]}